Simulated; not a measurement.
{"title": "Ti dissolved in V₂AlC", "series": ["Guests in V₂AlC, between the sites", "Guests in V₂AlC, on the Al site", "Guests in V₂AlC, on the V site", "Ti in conducting carbides, between the sites", "Ti in conducting carbides, on a metal's site"], "method": "Plane-wave PAW DFT in our DFT code, in a neutral periodic cell of the ideal crystal, of fixed size, at 0 K, with no zero-point energy or spin–orbit coupling. The learned potential PET-OMat-S 1.0 proposed starting structures, and gives none of the values. r²SCAN relaxed them with quicker settings: a 2×2×2 k-mesh, a smearing of 0.2 eV, coarser grids, larger cores for a host's late metals, and plane waves that fade out around 390 eV. r²SCAN's energies are single points at those structures, on a 6×6×5 mesh (interpolated from a coarser one) with that cutoff at 390 eV and a search for lower electronic and magnetic states, and are extrapolated from a smearing of 0.1 eV to none. PBEsol, RPBE and optB86b-vdW gave single points on the coarse mesh, with spin only where r²SCAN has moments and with those structures stretched to each one's own lattice, and take r²SCAN's correction for the mesh.", "definitions": "A solution energy is that of putting one guest atom in the crystal, and is positive where that costs energy. The guest comes from hexagonal close-packed Ti. A removed host atom joins its own pure element (body-centred cubic V; face-centred cubic Al; diamond), so energies for different sites aren't for one equilibrium. A relaxation volume is by how much the defect would swell the crystal at a fixed shape (which the bulk modulus also assumes), from the cell's pressure. The strain energy is roughly what that swelling would take off the solution energy, and hasn't been taken off.", "known_errors": "These solution energies haven't been checked against measurements. In tests, a final mesh 1.6 times as dense moved 9 solution energies by 0.03 eV on average (0.9% of their size, and 0.06 eV at most). Cells of twice the size moved 15 solution energies by 0.05 eV on average (1.4% of their size, and 0.19 eV at most). VASP in our DFT code's place moved 9 solution energies by 0.01 eV on average (0.3% of their size, and 0.03 eV at most).", "host": {"name": "V₂AlC", "structure": "layered MAX phase", "space_group": "P6_3/mmc (194)", "r²SCAN lattice constants, Å": [2.886, 2.886, 13.119], "r²SCAN bulk modulus, GPa": 185, "supercell": "128 sites, at least 11.54 Å from their images", "formation energy, eV per atom": {"r²SCAN": -0.62, "PBEsol": -0.58, "RPBE": -0.56, "optB86b-vdW": -0.57}}, "sites": {"on the V site": {"solution energy, eV": {"against pure V": {"r²SCAN": -0.4, "PBEsol": -0.36, "RPBE": -0.34, "optB86b-vdW": -0.39}}, "agreement": "r²SCAN, PBEsol, RPBE and optB86b-vdW put it from -0.40 to -0.34 eV, a spread of 15% of r²SCAN's value.", "in r²SCAN": {"guest's nearest atoms' distances, Å": {"C": [2.07, 2.07, 2.07]}, "guest's moment, μB": 0.0, "relaxation volume, Å³": 3.3, "those distances in the perfect crystal, Å": {"C": [2.01, 2.01, 2.01]}, "guest's distance from the site, Å": 0.06, "largest move of a host atom, Å": 0.05, "strain energy of the fixed cell, eV": 0.0, "atoms around the guest (x y z from it, Å)": "C 1.46 0.85 -1.20; C -1.47 0.85 -1.20; C 0.00 -1.69 -1.20; Al -1.48 -0.85 2.13; Al 0.00 1.71 2.13; Al 1.48 -0.85 2.13; V 0.00 1.67 -2.31; V 1.44 -0.83 -2.31; V -1.44 -0.83 -2.31; V -1.45 2.51 -0.06; V 1.44 -2.51 -0.06; V -2.89 0.00 -0.06; V -1.44 -2.51 -0.06; V 1.45 2.51 -0.06; V 2.90 0.00 -0.06"}}, "on the Al site": {"solution energy, eV": {"against pure Al": {"r²SCAN": 0.51, "PBEsol": 0.59, "RPBE": 0.55, "optB86b-vdW": 0.57}}, "agreement": "r²SCAN, PBEsol, RPBE and optB86b-vdW put it from 0.51 to 0.59 eV, a spread of 16% of r²SCAN's value.", "in r²SCAN": {"guest's nearest atoms' distances, Å": {"V": [2.74, 2.74, 2.74, 2.74, 2.74, 2.74], "Al": [2.87, 2.87, 2.87, 2.87, 2.87, 2.88]}, "guest's moment, μB": 0.0, "relaxation volume, Å³": 2.4, "those distances in the perfect crystal, Å": {"V": [2.72, 2.72, 2.72, 2.72, 2.72, 2.72], "Al": [2.89, 2.89, 2.89, 2.89, 2.89, 2.89]}, "guest's distance from the site, Å": 0.0, "largest move of a host atom, Å": 0.03, "strain energy of the fixed cell, eV": 0.0, "atoms around the guest (x y z from it, Å)": "V 1.45 0.84 -2.18; V 1.45 0.84 2.18; V 0.00 -1.67 2.17; V 0.00 -1.67 -2.17; V -1.45 0.83 2.17; V -1.45 0.83 -2.17; Al 2.87 0.02 0.00; Al 1.45 2.48 0.00; Al 1.42 -2.50 0.00; Al -1.46 2.48 0.00; Al -1.42 -2.50 0.00; Al -2.88 0.02 0.00"}}, "added, as an interstitial": {"solution energy, eV": {"r²SCAN": 3.58, "PBEsol": 3.72, "RPBE": 3.49, "optB86b-vdW": 3.47}, "agreement": "r²SCAN, PBEsol, RPBE and optB86b-vdW put it from 3.47 to 3.72 eV, a spread of 7% of r²SCAN's value.", "in r²SCAN": {"form": "The guest is on a site of V, 0.11 Å from its centre. Empty or shared site: Al (3.9 Å from the guest). An atom of V (3.2 Å from the guest) lies off the sites, 2.23 Å from an atom of Al. An atom of Al (4.8 Å from the guest) lies off the sites, 2.23 Å from an atom of V.", "guest's nearest atoms' distances, Å": {"C": [2.08, 2.1, 2.1]}, "guest's moment, μB": 0.0, "relaxation volume, Å³": 18.3, "atoms around the guest (x y z from it, Å)": "C 1.45 -0.82 -1.24; C -1.48 -0.82 -1.24; C -0.01 1.71 -1.22; Al 1.42 1.05 2.08; Al -1.52 0.93 2.09; Al -0.26 -1.82 2.08; V 1.40 -2.49 -0.11; V -0.01 -1.62 -2.36; V 1.42 0.86 -2.34; V 2.87 0.03 -0.05; V -1.46 0.86 -2.34; V -2.91 0.01 -0.10; V -1.49 -2.51 -0.16; V -1.46 2.54 -0.10; V 1.43 2.56 -0.12; V 2.03 -1.43 2.06", "strain energy of the fixed cell, eV": 0.13}}}, "run_times": ["r²SCAN relaxation of the perfect supercell, in our DFT code (128 atoms): 65 s on 16 vCPUs (AMD EPYC).", "r²SCAN single points at the full cutoff, on the fine mesh with a search for lower electronic states, and on the coarse mesh, in our DFT code (128 atoms): 1,558 s on 16 vCPUs (AMD EPYC).", "single points in PBEsol, RPBE, optB86b-vdW, in our DFT code (128 atoms): 207 s on 8 vCPUs (AMD EPYC).", "relaxations of a reference crystal or molecule in each functional, in our DFT code, 10 runs (1 to 8 atoms): 4 to 51 s each on 8 vCPUs (AMD EPYC, Intel Xeon).", "a search for single sites' forms with the learned potential PET-OMat-S 1.0, which only proposes structures, 2 runs (128 atoms): 58 to 90 s each on 4 vCPUs (AMD EPYC).", "r²SCAN relaxations of one site, in our DFT code, 2 runs (128 atoms): 215 to 288 s each on 8 vCPUs (AMD EPYC).", "r²SCAN single points at the full cutoff, on the fine mesh with a search for lower electronic states, and on the coarse mesh, in our DFT code, 10 runs (128 to 129 atoms): 38 to 67 s each on one H100.", "single points in PBEsol, RPBE, optB86b-vdW, in our DFT code, 3 runs (128 to 129 atoms): 20 to 164 s each on one H100.", "a search for forms and paths with the learned potential PET-OMat-S 1.0, which only proposes structures, 2 runs (129 atoms): 1,729 to 2,368 s each on 8 vCPUs (Intel Xeon).", "a stretch of the search for the lowest path, which is many r²SCAN relaxations and elastic bands, in our DFT code (129 atoms): 1,537 s on one H100.", "single points in HSE06, in our DFT code (129 atoms): 990 s on one H100."]}